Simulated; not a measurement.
{"series": "Ions by the loss of F from CHFClₙ, in the gas", "what_changes": "the number of Cl ligands, n", "about": "These values are gathered from the members' own records, and the series may have further members that aren't given here. A pair of members is compared in the methods that have both. The methods disagree on it if two put it in opposite orders, each by more than any stated margin, and it's otherwise too close to tell if one is within that margin. Signs are counted likewise. A percentage is null where the mean size is within the margin. Agreement between methods doesn't show that they're right.", "quantities": [{"quantity": "the threshold at 0 K of dissociative attachment, with the electron on what is lost, in eV", "methods_and_checks": ["A threshold is the least energy that an electron has to bring for the parts at rest, with no barrier or resonance calculated, and a negative one means that the step gives out energy. Single points in PySCF, in a triple-zeta basis with diffuse functions (quadruple zeta for CCSD(T)), on ωB97X-D3(BJ) structures, with a shared spin–orbit shift and, unless the value is vertical, zero-point energy. A member may never have been made. Each ion has the lowest form that any start reached. Other isomers weren't searched for, and may lie lower. Thresholds of attachment aren't checked against measurements."], "members": [{"member": "e⁻ + CHFCl → CHCl + F⁻", "note": "The methods disagree on the spin of CHCl: the triplet is lower in PBE0-D3(BJ), by up to 0.04 eV. The relaxed CHCl is taken as the singlet in every method. In the reference determinant of CCSD(T), CHCl is a mixture of spins (⟨S²⟩ is 0.42, against 0.00 for a pure singlet), which makes CCSD(T) less sure.", "ωB97M-V": 1.47, "PBE0-D3(BJ)": 1.83, "r²SCAN-D4": 1.7, "B2GP-PLYP-D3(BJ)": 1.52, "CCSD(T)": 1.44}, {"member": "e⁻ + CHFCl2 → CHCl2 + F⁻", "ωB97M-V": 1.31, "PBE0-D3(BJ)": 1.26, "r²SCAN-D4": 1.19, "B2GP-PLYP-D3(BJ)": 1.17, "CCSD(T)": 1.28}], "agreement": {"margin": 0.05, "all methods": {"on_each_member's_sign": {"agree": 2, "disagree": 0}, "on_each_pair's_order": {"agree": 1, "disagree": 0}}, "PBE0-D3(BJ) against ωB97M-V": {"on_each_member's_sign": {"agree": 2, "disagree": 0}, "on_each_pair's_order": {"agree": 1, "disagree": 0}, "mean_difference": 0.155, "mean_absolute_difference_as_percent_of_the_mean_size": 14.7, "mean_absolute_difference_in_changes_between_members_as_percent_of_their_mean_size": 256.3}, "r²SCAN-D4 against ωB97M-V": {"on_each_member's_sign": {"agree": 2, "disagree": 0}, "on_each_pair's_order": {"agree": 1, "disagree": 0}, "mean_difference": 0.055, "mean_absolute_difference_as_percent_of_the_mean_size": 12.6, "mean_absolute_difference_in_changes_between_members_as_percent_of_their_mean_size": 218.8}, "B2GP-PLYP-D3(BJ) against ωB97M-V": {"on_each_member's_sign": {"agree": 2, "disagree": 0}, "on_each_pair's_order": {"agree": 1, "disagree": 0}, "mean_difference": -0.045, "mean_absolute_difference_as_percent_of_the_mean_size": 6.8, "mean_absolute_difference_in_changes_between_members_as_percent_of_their_mean_size": 118.8}, "CCSD(T) against ωB97M-V": {"on_each_member's_sign": {"agree": 2, "disagree": 0}, "on_each_pair's_order": {"agree": 1, "disagree": 0}, "mean_difference": -0.03, "mean_absolute_difference_as_percent_of_the_mean_size": 2.2, "mean_absolute_difference_in_changes_between_members_as_percent_of_their_mean_size": 0.0}}}]}